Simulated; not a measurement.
{"property": "migration barrier, by several methods", "host": "KBr", "host_structure": "rock-salt", "defect": "vacancy of Br", "charge": 1, "unpaired_electrons": 0, "definition": "One hop of an atom of Br into the fully charged vacancy, over the shortest distance between two sites of that element (in r²SCAN's perfect crystal, 4.67 Å), counted from the lower of its two ends. It had one elastic band, and no other path or form was sought, so it needn't be the barrier to long-range diffusion. That charge needn't be the stable one.", "in_every_method": "The structures are r²SCAN's, in fixed supercells on the host's r²SCAN lattice, and the other methods' values are at those. A method shares the doubts of those that it builds on. There is no zero-point, thermal or spin–orbit term, and the two functionals have no added dispersion term. The supercells have no spin polarisation. A charged cell has a uniform background, and no correction, which would nearly cancel in a barrier.", "check_against_measurements": "The measured barriers were in cubic halides, LiH, MgO and SrTiO₃, and all but one were under 1 eV, so they say little of other oxides, nitrides or higher charges, whose errors may be several times as large.", "methods": [{"method": "r²SCAN", "program": "dft", "how": "Plane-wave PAW DFT at 520 eV, in 216 sites. The structures were relaxed with Γ alone, and the value is from single points with one mean-value k-point.", "known_error": "It missed 18 measured barriers of vacancies in simple salts and oxides by 0.10 eV on average (at worst 0.34 too low).", "barrier_eV": 0.68, "energies_of_the_band's_images_as_relaxed_eV": [0.0, 0.12, 0.48, 0.68, 0.48, 0.12, 0.0]}, {"method": "HSE06", "program": "dft", "how": "r²SCAN's value, plus the change from r²SCAN to HSE06 in self-consistent single points, in 64 sites at 520 eV with one mean-value k-point.", "known_error": "It missed 18 measured barriers of vacancies in simple salts and oxides by 0.12 eV on average (at worst 0.38 too low).", "barrier_eV": 0.65}, {"method": "RPA+ on r²SCAN's orbitals", "program": "dft", "how": "r²SCAN's value, plus the change from r²SCAN to exact exchange with random-phase correlation and a local short-range correction, evaluated once on r²SCAN's orbitals. That is for the whole cell of 64 sites at 500 eV, without the cores' correlation, at the one k-point (½, ½, 0).", "known_error": "It missed 18 measured barriers of vacancies in simple salts and oxides by 0.09 eV on average (at worst 0.33 too low). Another k-point moved its change by up to 0.24 eV in a test with a small gap, and by 0.03 or less in four others.", "barrier_eV": 0.73, "each_run_with_its_scf": ["14.3 minutes on 32 vCPUs, with 17 GiB", "13.6 minutes on 32 vCPUs, with 17 GiB"]}, {"method": "RPA+ on HSE06's orbitals", "program": "dft", "how": "HSE06's value, plus the change from HSE06 to exact exchange with random-phase correlation and a local short-range correction, evaluated once on HSE06's orbitals. That is for the whole cell of 64 sites at 500 eV, without the cores' correlation, at the one k-point (½, ½, 0).", "known_error": "It missed 18 measured barriers of vacancies in simple salts and oxides by 0.09 eV on average (at worst 0.34 too low). Other k-points moved its change by up to 0.05 eV in five hops in Si and Ge.", "barrier_eV": 0.72, "each_run_with_its_scf": ["17.4 minutes on 32 vCPUs, with 23 GiB", "16.7 minutes on 32 vCPUs, with 23 GiB"]}, {"method": "CCSD(T) embedded in RPA+", "program": "dft", "how": "The value in RPA+ on HSE06's orbitals, plus the change when coupled cluster with singles, doubles and perturbative triples replaces it for 64 electrons on and around 1 Br and 7 K, in the same cell and at the same k-point. It keeps about 8 to 11 virtual natural orbitals for each occupied one, with an MP2 correction for more. The rest of the crystal stays in RPA+.", "known_error": "It missed 18 measured barriers of vacancies in simple salts and oxides by 0.09 eV on average (at worst 0.34 too low). A larger region or more virtual orbitals moved it by up to 0.03 eV in five simple closed-shell hops.", "barrier_eV": 0.72, "each_run_with_its_scf_and_rpa": ["31.9 minutes on 60 vCPUs, with 52 GiB", "78.5 minutes on 60 vCPUs, with 51 GiB"]}], "warnings_in_those_runs": {"correlation_precision": "With these settings, the correlated method runs partly below double precision."}, "structures": {"about": "r²SCAN's places in the smaller cell, in Å, of the atoms near the change, at the minimum and then at the saddle, where like atoms are paired by nearness. A star marks CCSD(T)'s region.", "unit_cell_ang": [[6.609, 0.0, 0.0], [0.0, 6.609, 0.0], [0.0, 0.0, 6.609]], "supercell_ang": [[13.217, 0.0, 0.0], [0.0, 13.217, 0.0], [0.0, 0.0, 13.217]], "atoms": ["Br* 0.00 0.00 0.00 → -1.59 0.11 1.59", "K* -3.25 0.00 -0.24 → -3.70 0.00 -0.51", "K* 0.24 0.00 3.25 → 0.51 0.00 3.70", "K* 0.07 -3.32 -0.07 → -0.10 -3.35 0.10", "K* 0.07 3.32 -0.07 → -0.13 3.30 0.13", "K* 0.08 0.00 -3.36 → 0.00 0.00 -3.34", "K* 3.36 0.00 -0.08 → 3.34 0.00 0.00", "K* -3.25 3.50 3.25 → -3.06 3.30 3.06"]}, "run_times": ["r²SCAN relaxation of the crystal, in the DFT code (8 atoms): 10 s on 16 vCPUs (AMD EPYC).", "r²SCAN relaxation, in the DFT code, 4 runs (63 to 215 atoms): 15 to 94 s each on 16 vCPUs (AMD EPYC).", "r²SCAN elastic band, in the DFT code, 2 runs (63 to 215 atoms): 46 to 208 s each on 32 vCPUs (AMD EPYC).", "r²SCAN single point, in the DFT code, 4 runs (63 to 215 atoms): 12 to 103 s each on 16 vCPUs (AMD EPYC).", "HSE06 single point, in the DFT code, 2 runs (63 atoms): 71 to 82 s each on 16 vCPUs (AMD EPYC).", "RPA+ single point on r²SCAN's orbitals, in the DFT code, 2 runs (63 atoms): 817 to 860 s each on 32 vCPUs (AMD EPYC).", "RPA+ single point on HSE06's orbitals, in the DFT code, 2 runs (63 atoms): 1,003 to 1,044 s each on 32 vCPUs (AMD EPYC).", "CCSD(T) within RPA+ single point on HSE06's orbitals, in the DFT code, 2 runs (63 atoms): 1,918 to 4,710 s each on 60 vCPUs (AMD EPYC, Intel Xeon)."]}